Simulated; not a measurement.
{"material": "P2₁/c Pd₇Se₂(100) on P6₃/mmc WS₂(0001)", "family": "metals on semiconductors and insulators", "design": {"substrate": "WS2", "film": "Pd7Se2", "fit": 1}, "method": "One abrupt interface between two stoichiometric slabs in vacuum, at 0 K, with the film strained to the substrate. Indices are on the axes of each space group's standard setting. Each crystal was relaxed beforehand in r²SCAN+rVV10 in VASP. The learned potential PET-MAD ranked its faces and endings, and with D3 chose the arrangement, and but for magnetic metals and some other magnets set the film's thinning and inner displacements and each slab's far face, which DFT holds as they are. r²SCAN+rVV10 in our DFT code (PAW, 480 eV, dipole correction) relaxed up to 6 Å on each side of the interface, and the same atoms of each slab alone, for up to three pairs of endings. The values are those of the pair with the highest work of separation less the cost of its two cuts, which is the potential's less what the bare slabs gain in DFT. Band edges are those of the unstrained bulk crystals in HSE06, plus any spin–orbit shift from r²SCAN in VASP, lined up by the atoms' potentials in each slab's middle, and followed to the interface along any field there.", "check_against_measurements": {"summary": "The barriers were compared with published measurements on 249 pairs, whatever face was measured and with a pair's two barriers related by its measured gap, and were 0.45 eV off for electrons and 0.53 for holes (root mean square), with the largest misses on wide gaps. Their differences between two substrates under one metal beat predicting none, though for electrons only narrowly without the gaps of over 5 eV, but those between two metals on one substrate didn't: they were 0.44 eV off against 0.38, though 70% of those measured at 0.2 eV or more had the right sign. The works were compared with those of 62 pairs, mostly from liquid drops on ceramics or glass and then raised by 28% (the median by which the solid metals' calculated surface energies exceed their liquids' measured surface tensions), and were 0.76 J/m² too high on average, most of all on nitrides, SiC and diamond, and their differences were worse than predicting none (1.04 against 0.54 J/m²). The dipole is unchecked. Where two metals' barriers were calculated to differ by 0.65 eV or more, the measured difference was typically a third of that, so a ranking of metals is the calculation's, and may not hold in real contacts. The 25 electron barriers that were calculated at 0.6 eV or less, with 1.5 eV or more for holes, were 0.5 eV too low on average. About a fifth of the library was added after this comparison: most of its magnets, ordered alloys and semimetals, every crystal of over 24 atoms, and those with Pr, Nd or a noble gas. Eleven electron barriers with those metals, seven of them Cr's, were then 0.77 eV off, or 0.43 without Cr on BN, which was 2.2 eV too low. Three more were stopped unfinished.", "properties": {"electron barrier": {"bar": "missed, with an error in a change of substrate of 0.63 eV, against a bar of 0.40 and 1.31 for predicting no change", "least_change_taken_as_resolved": "0.65 eV"}, "hole barrier": {"bar": "missed, with an error in a change of substrate of 0.80 eV, against a bar of 0.40 and 1.71 for predicting no change", "least_change_taken_as_resolved": "0.8 eV"}}, "failed": {"a barrier's change between two metals on one substrate": "an error of 0.44 eV, against a bar of 0.40 and 0.38 for predicting no change", "work of separation": "an error in a change of 1.04 J/m², against a bar of 0.45 and 0.54 for predicting no change"}}, "known_limit": "Against measurements of liquid metals on crystals with a gap, this method's works of separation did worse than predicting no change. They are those of ideal, clean faces, and can be many times the measured ones, above all on diamond, SiC and nitrides.", "warnings": ["Nothing tests how far the two crystals would react in time, or whether this interface could be grown. Other faces, endings or oxygen contents can give very different values."], "caution": "Some of these results are doubtful; see the notes after them.", "substrate": {"formula": "WS2", "space_group": "P6_3/mmc", "lattice_lengths_A": [3.167, 3.167, 12.419], "face": "(0001)", "cells_in_the_ending": 1, "outer_planes_before_relaxing": "S, W at 1.6 Å", "on_the_relaxed_bare_face": "each element's outermost atom lies at a depth of 0.0 Å for S and 1.6 Å for W", "hse06_gap_eV": 1.5, "r2scan_rvv10_gap_without_spin_orbit_coupling_eV": 1.11, "spin_orbit_coupling_included": true, "bare_ionisation_energy_eV": 5.46, "bare_electron_affinity_eV": 3.95}, "film": {"formula": "Pd7Se2", "space_group": "P2_1/c", "lattice_lengths_A": [5.568, 5.364, 9.458], "face": "(100)", "cells_in_the_ending": 1, "outer_planes_before_relaxing": "Pd₂, Pd₂ at 0.3 Å, Pd₂Se₂ at 1.4 Å, Pd₂ at 2.5 Å", "on_the_relaxed_bare_face": "each element's outermost atom lies at a depth of 0.0 Å for Se and 0.5 Å for Pd", "note": "The lattice lengths are the unstrained crystal's, and the bare levels the strained film's.", "bare_work_function_eV": 5.15}, "fit": "1 cell of Pd₇Se₂(100) on 6 of WS₂(0001), with [010] along [1-100], in 52.1 Å² and 126 atoms; the film is strained by +2.3% and +0.5% in the plane and −1.9% along its normal", "values": {"electron_barrier_eV": 0.85, "hole_barrier_eV": 0.66, "work_of_separation_J_per_m2": 0.87, "shortest_distance_across_A": 2.33, "interface_dipole_eV": 0.35}, "standard_errors": {}, "definitions": {"electron_barrier_eV": "The substrate's conduction edge less the Fermi level.", "hole_barrier_eV": "The Fermi level less the substrate's valence edge.", "work_of_separation_J_per_m2": "The energy to part the interface into two relaxed slabs, with the film still strained.", "shortest_distance_across_A": "The shortest distance between an atom of the substrate and one of the film.", "interface_dipole_eV": "How far joining raises the film's levels against the substrate's, from where a common vacuum level puts them."}, "search": ["the learned potential PET-MAD, with D3's dispersion, relaxed 48 placings of 3 pairs of endings, and has a work of separation of 1.18 J/m² for this one", "WS₂ ends, before relaxing and in one cell of its face, in S, W at 1.6 Å", "Pd₇Se₂ ends, before relaxing and in one cell of its face, in Pd₂, Pd₂ at 0.3 Å, Pd₂Se₂ at 1.4 Å, Pd₂ at 2.5 Å"], "other_endings": ["in the same DFT with Pd₇Se₂ ending in Pd₂, Pd₂Se₂ at 1.0 Å, Pd₂ at 2.2 Å, Pd₂ at 2.6 Å, which ranks 0.20 J/m² behind: electron barrier 0.87 eV, hole barrier 0.63 eV, dipole +0.02 eV and work of separation 0.87 J/m², with a bare work function of 4.85 eV for Pd₇Se₂ and Pd–S nearest across (its joined cell's furthest atom, of Pd, moved 0.40 Å)", "in the same DFT with Pd₇Se₂ ending in Pd₂Se₂, Pd₂ at 1.2 Å, Pd₂ at 1.6 Å, Pd₂ at 2.0 Å, which ranks 0.29 J/m² behind: electron barrier 0.97 eV, hole barrier 0.53 eV, dipole +0.08 eV and work of separation 0.58 J/m², with a bare work function of 5.00 eV for Pd₇Se₂ and Pd–S nearest across (its joined cell's furthest atom, of Se, moved 0.24 Å)"], "bonding": "shortest distance across 2.33 Å (Pd–S, the film's atom first); contacts within 1.17 times their covalent radii and 0.7 Å of both atoms' shortest: Pd–S 7.7 per nm² at 2.33–2.34 Å", "structure": {"cell_A": [[0.0, 5.486, 0.0], [-9.502, 0.0, 0.0], [0.0, 0.0, 53.76]], "symbols": "S W S S W S S W S S W S S W S S W S S W S S W S S W S S W S S W S S W S S W S S W S S W S S W S S W S S W S S W S S W S S W S S W S S W S S W S Pd Pd Se Se Pd Pd Pd Pd Pd Pd Se Se Pd Pd Pd Pd Pd Pd Pd Pd Se Se Pd Pd Pd Pd Pd Pd Se Se Pd Pd Pd Pd Pd Pd Pd Pd Se Se Pd Pd Pd Pd Pd Pd Se Se Pd Pd Pd Pd Pd Pd", "substrate_atoms": 72, "positions_from_the_learned_potential_A": [[-4.75, 0.91, 7.46], [-6.34, 1.83, 9.02], [-4.75, 0.91, 10.58], [-6.33, 1.83, 13.63], [-4.75, 0.91, 15.19], [-6.33, 1.83, 16.76], [-4.75, 0.91, 19.84], [-6.33, 1.83, 21.4], [-4.75, 0.91, 22.97], [-6.32, 1.82, 26.04], [-4.73, 0.9, 27.59], [-6.32, 1.8, 29.13], [-6.33, 3.66, 7.46], [-7.92, 4.57, 9.02], [-6.33, 3.66, 10.58], [-7.92, 4.57, 13.63], [-6.33, 3.66, 15.19], [-7.92, 4.57, 16.76], [-6.33, 3.66, 19.84], [-7.92, 4.57, 21.4], [-6.33, 3.66, 22.97], [-7.9, 4.56, 26.04], [-6.31, 3.66, 27.61], [-7.91, 4.55, 29.17], [-1.58, 0.91, 7.46], [-3.17, 1.83, 9.02], [-1.58, 0.91, 10.58], [-3.17, 1.83, 13.63], [-1.58, 0.91, 15.19], [-3.17, 1.83, 16.76], [-1.58, 0.91, 19.84], [-3.17, 1.83, 21.4], [-1.58, 0.91, 22.97], [-3.16, 1.83, 26.02], [-1.57, 0.93, 27.58], [-3.16, 1.84, 29.15], [-3.17, 3.66, 7.46], [-4.75, 4.57, 9.02], [-3.17, 3.66, 10.58], [-4.75, 4.57, 13.63], [-3.17, 3.66, 15.19], [-4.75, 4.57, 16.76], [-3.17, 3.66, 19.84], [-4.75, 4.57, 21.4], [-3.17, 3.66, 22.97], [-4.74, 4.57, 26.02], [-3.16, 3.67, 27.59], [-4.73, 4.58, 29.18], [-7.92, 0.91, 7.46], [-0.0, 1.83, 9.02], [-7.92, 0.91, 10.58], [-0.0, 1.83, 13.63], [-7.92, 0.91, 15.19], [-0.0, 1.83, 16.76], [-7.92, 0.91, 19.84], [-0.0, 1.83, 21.4], [-7.92, 0.91, 22.97], [-9.48, 1.83, 26.02], [-7.92, 0.9, 27.6], [-9.49, 1.83, 29.17], [-9.5, 3.66, 7.46], [-1.58, 4.57, 9.02], [-9.5, 3.66, 10.58], [-1.58, 4.57, 13.63], [-0.0, 3.66, 15.19], [-1.58, 4.57, 16.76], [-0.0, 3.66, 19.84], [-1.58, 4.57, 21.4], [-0.0, 3.66, 22.97], [-1.57, 4.58, 26.02], [-9.49, 3.65, 27.59], [-1.57, 4.59, 29.12], [-4.45, 4.27, 45.96], [-9.2, 2.06, 45.97], [-7.37, 0.54, 46.3], [-2.61, 0.3, 46.3], [-1.94, 3.67, 45.12], [-6.7, 2.66, 45.13], [-8.79, 4.58, 44.87], [-4.03, 1.74, 44.87], [-6.15, 5.41, 44.28], [-1.4, 0.92, 44.28], [-0.48, 3.07, 43.29], [-5.22, 3.25, 43.3], [-3.5, 5.02, 43.19], [-8.25, 1.3, 43.2], [-2.8, 2.38, 42.2], [-7.55, 3.93, 42.2], [-5.57, 1.24, 41.87], [-0.84, 5.08, 41.86], [-4.9, 4.08, 40.92], [-0.17, 2.22, 40.92], [-7.8, 0.52, 40.86], [-3.08, 0.31, 40.84], [-2.31, 3.67, 39.74], [-7.07, 2.63, 39.75], [-9.09, 4.54, 39.34], [-4.33, 1.8, 39.35], [-6.35, 5.41, 38.94], [-1.6, 0.96, 38.93], [-0.86, 3.07, 37.83], [-5.59, 3.29, 37.85], [-3.77, 5.0, 37.77], [-8.5, 1.37, 37.76], [-3.13, 2.38, 36.78], [-7.84, 3.99, 36.79], [-5.9, 1.22, 36.46], [-1.18, 5.09, 36.44], [-5.22, 4.01, 35.51], [-0.47, 2.34, 35.51], [-8.2, 0.58, 35.44], [-3.46, 0.29, 35.42], [-2.63, 3.72, 34.2], [-7.38, 2.64, 34.22], [-9.38, 4.55, 33.89], [-4.63, 1.8, 33.88], [-6.64, 5.41, 33.68], [-1.89, 0.95, 33.67], [-1.08, 2.95, 32.41], [-5.83, 3.42, 32.42], [-4.07, 5.01, 32.16], [-8.83, 1.34, 32.21], [-3.27, 2.12, 31.47], [-8.03, 4.24, 31.48], [-6.17, 1.27, 31.38], [-1.4, 5.11, 31.37]], "relaxed_positions_A": [[-4.75, 0.91, 7.46], [-6.34, 1.83, 9.02], [-4.75, 0.91, 10.58], [-6.33, 1.83, 13.63], [-4.75, 0.91, 15.19], [-6.33, 1.83, 16.76], [-4.75, 0.91, 19.84], [-6.33, 1.83, 21.4], [-4.75, 0.91, 22.97], [-6.35, 1.83, 26.04], [-4.76, 0.91, 27.59], [-6.34, 1.79, 29.16], [-6.33, 3.66, 7.46], [-7.92, 4.57, 9.02], [-6.33, 3.66, 10.58], [-7.92, 4.57, 13.63], [-6.33, 3.66, 15.19], [-7.92, 4.57, 16.76], [-6.33, 3.66, 19.84], [-7.92, 4.57, 21.4], [-6.33, 3.66, 22.97], [-7.92, 4.56, 26.05], [-6.34, 3.65, 27.62], [-7.94, 4.55, 29.18], [-1.58, 0.91, 7.46], [-3.17, 1.83, 9.02], [-1.58, 0.91, 10.58], [-3.17, 1.83, 13.63], [-1.58, 0.91, 15.19], [-3.17, 1.83, 16.76], [-1.58, 0.91, 19.84], [-3.17, 1.83, 21.4], [-1.58, 0.91, 22.97], [-3.18, 1.84, 26.03], [-1.59, 0.93, 27.59], [-3.18, 1.85, 29.17], [-3.17, 3.66, 7.46], [-4.75, 4.57, 9.02], [-3.17, 3.66, 10.58], [-4.75, 4.57, 13.63], [-3.17, 3.66, 15.19], [-4.75, 4.57, 16.76], [-3.17, 3.66, 19.84], [-4.75, 4.57, 21.4], [-3.17, 3.66, 22.97], [-4.77, 4.56, 26.03], [-3.18, 3.67, 27.59], [-4.75, 4.58, 29.17], [-7.92, 0.91, 7.46], [-0.0, 1.83, 9.02], [-7.92, 0.91, 10.58], [0.0, 1.83, 13.63], [-7.92, 0.91, 15.19], [0.0, 1.83, 16.76], [-7.92, 0.91, 19.84], [0.0, 1.83, 21.4], [-7.92, 0.91, 22.97], [-9.5, 1.83, 26.02], [-7.94, 0.9, 27.6], [-9.51, 1.82, 29.16], [-9.5, 3.66, 7.46], [-1.58, 4.57, 9.02], [-9.5, 3.66, 10.58], [-1.58, 4.57, 13.63], [0.0, 3.66, 15.19], [-1.58, 4.57, 16.76], [0.0, 3.66, 19.84], [-1.58, 4.57, 21.4], [0.0, 3.66, 22.97], [-1.59, 4.58, 26.03], [-9.51, 3.65, 27.59], [-1.59, 4.6, 29.15], [-4.4, 4.27, 46.01], [-9.16, 2.06, 46.02], [-7.32, 0.55, 46.35], [-2.56, 0.3, 46.35], [-1.9, 3.67, 45.17], [-6.65, 2.66, 45.17], [-8.74, 4.58, 44.92], [-3.99, 1.75, 44.92], [-6.11, 5.41, 44.33], [-1.35, 0.92, 44.32], [-0.43, 3.08, 43.33], [-5.18, 3.26, 43.35], [-3.45, 5.02, 43.24], [-8.2, 1.31, 43.24], [-2.75, 2.38, 42.25], [-7.51, 3.94, 42.25], [-5.53, 1.25, 41.92], [-0.79, 5.08, 41.91], [-4.86, 4.09, 40.97], [-0.12, 2.22, 40.97], [-7.76, 0.53, 40.9], [-3.03, 0.31, 40.89], [-2.27, 3.68, 39.79], [-7.02, 2.64, 39.8], [-9.04, 4.55, 39.39], [-4.29, 1.81, 39.39], [-6.31, 5.42, 38.99], [-1.56, 0.97, 38.98], [-0.82, 3.07, 37.88], [-5.54, 3.3, 37.89], [-3.72, 5.01, 37.81], [-8.45, 1.38, 37.81], [-3.08, 2.39, 36.83], [-7.8, 3.99, 36.84], [-5.85, 1.23, 36.5], [-1.13, 5.09, 36.49], [-5.19, 4.01, 35.56], [-0.45, 2.33, 35.56], [-8.19, 0.58, 35.47], [-3.45, 0.3, 35.46], [-2.63, 3.69, 34.26], [-7.37, 2.67, 34.28], [-9.37, 4.54, 33.92], [-4.62, 1.81, 33.91], [-6.6, 5.41, 33.73], [-1.85, 0.95, 33.72], [-1.09, 2.95, 32.43], [-5.83, 3.41, 32.45], [-4.03, 4.98, 32.26], [-8.79, 1.38, 32.3], [-3.26, 2.08, 31.49], [-8.0, 4.29, 31.5], [-6.13, 1.21, 31.41], [-1.36, 5.16, 31.39]], "largest_force_eV_per_A": 0.016}, "notes_on_the_results": {"warnings": ["Alone, the slab of Pd₇Se₂ has rearranged, moving an atom of Se by 1.4 Å. Its bare levels are that slab's, and the work is measured against it."]}, "run_times": ["structure search with the learned potential PET-MAD and D3 (126 atoms): 232 s on 16 vCPUs (AMD EPYC).", "r²SCAN+rVV10 potentials and edges of a bulk crystal in our DFT code (6 atoms): 7 s on 16 vCPUs (AMD EPYC).", "HSE06 band edges of a bulk crystal in our DFT code (6 atoms): 10 s on 16 vCPUs (AMD EPYC).", "r²SCAN+rVV10 relaxation of a slab in our DFT code, 7 runs (54 to 126 atoms): 71 to 644 s each on 16 vCPUs (AMD EPYC, Intel Xeon).", "r²SCAN+rVV10 single point of a slab in our DFT code, 7 runs (54 to 126 atoms): 69 to 476 s each on 16 vCPUs (AMD EPYC, Intel Xeon)."]}